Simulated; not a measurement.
{"material": "P2/c LuTaO₄(11-1) on Fm-3m SrTe(100)", "family": "junctions of semiconductors and insulators", "design": {"substrate": "SrTe", "film": "LuTaO4", "fit": 1}, "method": "One abrupt interface between two stoichiometric slabs in vacuum, at 0 K, with the film strained to the substrate. Indices are on the axes of each space group's standard setting. Each crystal was relaxed beforehand in r²SCAN+rVV10 in VASP. The learned potential PET-MAD ranked its faces and endings, and with D3 chose the arrangement, and but for magnetic metals and some other magnets set the film's thinning and inner displacements and each slab's far face, which DFT holds as they are. r²SCAN+rVV10 in our DFT code (PAW, 480 eV, dipole correction) relaxed up to 6 Å on each side of the interface, and the same atoms of each slab alone, for up to three pairs of endings. The values are those of the pair with the highest work of separation less the cost of its two cuts, which is the potential's less what the bare slabs gain in DFT. Band edges are those of the unstrained bulk crystals in HSE06, plus any spin–orbit shift from r²SCAN in VASP, lined up by the atoms' potentials in each slab's middle, and followed to the interface along any field there.", "check_against_measurements": {"summary": "The valence offsets were compared with published measurements on 103 pairs, whatever face was measured, and the conduction offsets on 40, many of them derived from measured gaps. They were 0.91 and 0.93 eV off (root mean square). Half of the valence offsets were within 0.38 eV, but 19 missed by over 1 eV, and the worst by 3.9 eV. Sorted afterwards, those with a face that is said to be made neutral by a partly filled plane, or with a warning of a field, did no better than predicting no change, and those with a gap of over 6 eV were about 1.2 eV off. The work and the dipole are unchecked. About a fifth of the library was added after this comparison: most of its magnets, ordered alloys and semimetals, every crystal of over 24 atoms, and those with Pr, Nd or a noble gas.", "properties": {"valence offset": {"bar": "missed, with a mean error in a change of 0.92 eV, against a bar of 0.35 and 1.76 for predicting no change", "least_change_taken_as_resolved": "0.95 eV"}, "conduction offset": {"bar": "missed, with a mean error in a change of 0.70 eV, against a bar of 0.35 and 1.42 for predicting no change", "least_change_taken_as_resolved": "0.95 eV"}}}, "known_limit": "Where our DFT code holds a lanthanide's 4f shell in the core, it uses pslibrary's PAW files with an added f projector. That projector was set by agreement with VASP, so a repeat in VASP isn't wholly independent. Our DFT code often warns that a k-mesh, which is shifted off Γ, lacks the crystal's symmetry. For 107 bulk crystals with that warning, the HSE06 gaps were within 0.1 eV of VASP's. Its effect on the slabs is untested.", "warnings": ["The 4f electrons of Lu are held in the core, as for a trivalent atom, by pslibrary's PAW files with an added f projector that was set by agreement with VASP.", "Nothing tests how far the two crystals would react in time, or whether this interface could be grown. Other faces, endings or oxygen contents can give very different values."], "substrate": {"formula": "SrTe", "space_group": "Fm-3m", "lattice_lengths_A": [6.679, 6.679, 6.679], "face": "(100)", "cells_in_the_ending": 1, "outer_planes_before_relaxing": "SrTe, SrTe at 3.3 Å", "on_the_relaxed_bare_face": "each element's outermost atom lies at a depth of 0.0 Å for Te and 0.1 Å for Sr", "hse06_gap_eV": 2.2, "r2scan_rvv10_gap_without_spin_orbit_coupling_eV": 2.1, "spin_orbit_coupling_included": true, "bare_ionisation_energy_eV": 4.61, "bare_electron_affinity_eV": 2.42}, "film": {"formula": "LuTaO4", "space_group": "P2/c", "lattice_lengths_A": [5.021, 5.373, 5.188], "face": "(11-1)", "cells_in_the_ending": 1, "outer_planes_before_relaxing": "O₃, Lu₂TaO at 0.9 Å, TaO at 1.2 Å, O₃ at 2.0 Å", "on_the_relaxed_bare_face": "each element's outermost atom lies at a depth of 0.0 Å for O, 1.1 Å for Ta and 1.2 Å for Lu", "note": "The lattice lengths are the unstrained crystal's, and the bare levels the strained film's.", "hse06_gap_eV": 5.71, "r2scan_rvv10_gap_without_spin_orbit_coupling_eV": 4.63, "spin_orbit_coupling_included": true, "bare_ionisation_energy_eV": 8.44, "bare_electron_affinity_eV": 2.73}, "fit": "2 cells of LuTaO₄(11-1) on 4 of SrTe(100), with [101] along [001], in 89.2 Å² and 192 atoms; the film is strained by +1.8% and −2.6% in the plane and +0.8% along its normal", "values": {"valence_offset_eV": -3.38, "conduction_offset_eV": 0.13, "work_of_separation_J_per_m2": 0.56, "shortest_distance_across_A": 2.47, "interface_dipole_eV": 0.44, "alignment": "between types I and II, as the two conduction edges are nearly level"}, "standard_errors": {}, "definitions": {"valence_offset_eV": "The film's valence edge less the substrate's.", "conduction_offset_eV": "The film's conduction edge less the substrate's.", "work_of_separation_J_per_m2": "The energy to part the interface into two relaxed slabs, with the film still strained.", "shortest_distance_across_A": "The shortest distance between an atom of the substrate and one of the film.", "interface_dipole_eV": "How far joining raises the film's levels against the substrate's, from where a common vacuum level puts them."}, "search": ["the learned potential PET-MAD, with D3's dispersion, relaxed 32 placings, and has a work of separation of 0.62 J/m² for this one", "SrTe ends, before relaxing and in one cell of its face, in SrTe, SrTe at 3.3 Å", "LuTaO₄ ends, before relaxing and in one cell of its face, in O₃, Lu₂TaO at 0.9 Å, TaO at 1.2 Å, O₃ at 2.0 Å"], "other_endings": [], "bonding": "shortest distance across 2.47 Å (O–Sr, the film's atom first); contacts within 1.17 times their covalent radii and 0.7 Å of both atoms' shortest: O–Sr 4.5 per nm² at 2.47–2.75 Å, Ta–Te 1.1 per nm² at 3.06 Å, Lu–Te 3.4 per nm² at 3.27–3.73 Å", "structure": {"cell_A": [[4.723, 4.723, 0.0], [-9.446, 9.446, 0.0], [0.0, 0.0, 50.4]], "symbols": "Sr Te Sr Te Sr Te Sr Te Sr Te Sr Te Sr Te Sr Te Sr Te Sr Te Sr Te Sr Te Sr Te Sr Te Sr Te Sr Te Sr Te Sr Te Sr Te Sr Te Sr Te Sr Te Sr Te Sr Te O O O O Ta Lu Lu Ta O O O O O O O O Ta Lu Lu Ta O O O O O O O O Ta Lu Lu Ta O O O O O O O O Ta Lu Lu Ta O O O O O O O O Ta Lu Lu Ta O O O O O O O O Ta Lu Lu Ta O O O O O O O O Ta Lu Lu Ta O O O O O O O O Ta Lu Lu Ta O O O O O O O O Ta Lu Lu Ta O O O O O O O O Ta Lu Lu Ta O O O O O O O O Ta Lu Lu Ta O O O O O O O O Ta Lu Lu Ta O O O O", "substrate_atoms": 48, "positions_from_the_learned_potential_A": [[-2.36, 7.09, 6.85], [-4.72, 4.73, 6.73], [-4.72, 4.73, 10.07], [-2.36, 7.09, 10.11], [-2.36, 7.08, 13.42], [-4.72, 4.72, 13.42], [0.0, 9.45, 16.76], [-2.36, 7.08, 16.76], [-2.34, 7.09, 20.11], [-4.71, 4.74, 20.06], [-4.73, 4.96, 23.42], [-2.21, 7.09, 23.43], [-7.08, 7.09, 6.85], [-4.72, 9.45, 6.73], [-4.72, 9.45, 10.07], [-7.08, 7.09, 10.11], [-7.08, 7.08, 13.42], [-4.72, 9.45, 13.42], [-4.72, 9.45, 16.76], [-7.08, 7.08, 16.76], [-7.04, 7.16, 20.06], [-4.64, 9.49, 20.06], [-4.58, 9.62, 23.45], [-6.95, 7.31, 23.25], [-7.08, 11.81, 6.85], [-9.44, 9.45, 6.73], [-9.44, 9.45, 10.07], [2.36, 2.37, 10.11], [2.36, 2.36, 13.42], [0.0, 0.0, 13.42], [0.0, 0.0, 16.76], [2.36, 2.36, 16.76], [-7.09, 11.75, 20.12], [4.67, 4.71, 20.07], [4.58, 4.72, 23.53], [-7.13, 11.67, 23.39], [-2.36, 2.36, 6.85], [0.0, 4.73, 6.73], [0.01, 4.73, 10.07], [-2.36, 2.37, 10.11], [-2.36, 2.36, 13.42], [0.0, 4.72, 13.42], [0.0, 4.72, 16.76], [2.36, 7.08, 16.76], [2.3, 7.02, 20.13], [-0.05, 4.65, 20.03], [-0.13, 4.5, 23.35], [2.13, 6.96, 23.41], [-2.41, 7.12, 43.67], [-4.14, 4.52, 43.29], [-5.85, 8.87, 43.36], [-3.56, 10.51, 42.93], [-3.71, 6.45, 42.55], [-7.41, 7.73, 42.44], [-1.75, 9.04, 42.44], [-5.38, 10.33, 42.41], [-5.66, 6.39, 42.48], [-3.51, 8.01, 41.52], [-2.55, 5.33, 41.49], [-0.31, 7.55, 41.45], [-5.11, 9.97, 40.43], [-7.24, 7.53, 40.27], [-1.84, 9.59, 40.23], [-4.34, 6.42, 39.57], [0.06, 7.17, 39.54], [-3.6, 8.51, 39.4], [-2.52, 5.01, 39.27], [-6.14, 6.32, 39.14], [-1.74, 7.07, 39.11], [0.44, 8.68, 38.5], [-5.91, 8.32, 38.38], [-3.4, 10.63, 38.3], [-5.9, 5.92, 37.23], [-3.4, 8.25, 37.15], [-2.71, 5.55, 37.06], [-0.46, 7.17, 36.42], [-3.15, 10.24, 36.38], [-4.43, 4.48, 36.27], [-5.73, 8.1, 36.15], [-2.28, 7.05, 36.03], [-4.97, 10.13, 36.0], [-2.73, 11.75, 35.36], [-2.03, 9.05, 35.26], [-4.25, 6.65, 35.18], [-2.03, 6.66, 34.11], [-4.25, 4.26, 34.03], [-5.92, 8.65, 33.94], [-3.68, 10.27, 33.3], [-4.0, 6.26, 33.26], [-2.92, 12.3, 33.15], [-1.86, 8.83, 33.03], [-5.5, 10.15, 32.91], [-5.82, 6.14, 32.88], [-3.58, 7.76, 32.24], [-2.89, 5.07, 32.14], [-0.38, 7.38, 32.07], [-5.25, 9.71, 30.99], [-2.81, 12.06, 30.85], [-1.99, 9.32, 30.81], [-4.53, 6.22, 30.2], [-0.13, 6.97, 30.17], [-3.75, 8.25, 30.03], [-2.64, 4.82, 29.88], [-1.62, 10.84, 29.81], [-1.92, 6.88, 29.74], [0.32, 8.45, 29.12], [-6.06, 8.14, 29.03], [-3.59, 10.3, 28.93], [-1.3, 10.44, 27.93], [-3.7, 7.9, 27.68], [-2.71, 5.37, 27.68], [-0.64, 6.87, 26.77], [-3.31, 9.97, 27.01], [0.14, 8.96, 27.01], [-5.91, 7.79, 26.8], [-2.59, 6.82, 26.49], [-5.0, 9.71, 26.11], [-2.98, 11.55, 26.21], [-2.08, 8.86, 26.05], [-4.24, 6.04, 25.72], [4.68, 4.76, 43.67], [-6.5, 11.61, 43.29], [1.23, 6.51, 43.36], [-1.19, 3.42, 42.93], [3.38, 4.08, 42.55], [-0.32, 5.37, 42.44], [0.61, 1.96, 42.44], [-3.02, 3.25, 42.41], [1.42, 4.03, 42.48], [3.57, 5.65, 41.52], [-4.92, 12.41, 41.49], [-7.39, 9.91, 41.45], [-2.75, 2.88, 40.43], [-0.15, 5.17, 40.27], [0.52, 2.51, 40.23], [2.74, 4.06, 39.57], [-7.02, 9.53, 39.54], [-1.24, 1.43, 39.4], [-4.88, 12.1, 39.27], [0.94, 3.96, 39.14], [-8.83, 9.43, 39.11], [-6.64, 11.04, 38.5], [1.18, 5.95, 38.38], [-1.04, 3.55, 38.3], [1.19, 3.56, 37.23], [-1.03, 1.16, 37.15], [-5.07, 12.64, 37.06], [-7.55, 9.53, 36.42], [-0.79, 3.16, 36.38], [-6.79, 11.57, 36.27], [1.36, 5.73, 36.15], [-9.37, 9.41, 36.03], [-2.61, 3.05, 36.0], [-0.37, 4.66, 35.36], [0.33, 1.97, 35.26], [2.83, 4.29, 35.18], [-4.39, 13.75, 34.11], [-6.61, 11.34, 34.03], [1.17, 6.29, 33.94], [-1.32, 3.18, 33.3], [3.09, 3.9, 33.26], [-0.56, 5.22, 33.15], [0.51, 1.75, 33.03], [1.59, 7.79, 32.91], [1.27, 3.78, 32.88], [3.5, 5.4, 32.24], [-5.25, 12.15, 32.14], [-7.47, 9.75, 32.07], [1.86, 7.37, 30.99], [-0.36, 4.97, 30.87], [0.4, 2.25, 30.75], [2.59, 3.9, 30.17], [-7.19, 9.33, 30.13], [3.32, 5.97, 30.06], [-5.05, 11.84, 29.92], [0.79, 3.77, 29.73], [-8.98, 9.21, 29.45], [-6.83, 10.81, 29.09], [0.97, 5.78, 29.01], [-1.11, 3.39, 28.86], [1.16, 3.44, 27.78], [3.36, 5.69, 27.86], [-5.15, 12.18, 27.78], [-7.57, 9.32, 26.9], [-0.84, 2.96, 26.92], [-6.86, 11.38, 26.67], [1.17, 5.63, 26.84], [-4.74, 13.91, 27.14], [-2.71, 2.9, 26.59], [-0.33, 4.37, 25.81], [0.26, 1.64, 26.08], [3.64, 3.98, 25.71]], "relaxed_positions_A": [[-2.36, 7.09, 6.85], [-4.72, 4.73, 6.73], [-4.72, 4.73, 10.07], [-2.36, 7.09, 10.11], [-2.36, 7.08, 13.42], [-4.72, 4.72, 13.42], [0.0, 9.45, 16.76], [-2.36, 7.08, 16.76], [-2.35, 7.07, 20.08], [-4.72, 4.73, 20.11], [-4.76, 4.97, 23.44], [-2.21, 7.07, 23.5], [-7.08, 7.09, 6.85], [-4.72, 9.45, 6.73], [-4.72, 9.45, 10.07], [-7.08, 7.09, 10.11], [-7.08, 7.08, 13.42], [-4.72, 9.45, 13.42], [-4.72, 9.45, 16.76], [-7.08, 7.08, 16.76], [-7.06, 7.14, 20.05], [-4.65, 9.47, 20.09], [-4.61, 9.6, 23.43], [-6.98, 7.3, 23.28], [-7.08, 11.81, 6.85], [-9.44, 9.45, 6.73], [-9.44, 9.45, 10.07], [2.36, 2.37, 10.11], [2.36, 2.36, 13.42], [0.0, 0.0, 13.42], [0.0, 0.0, 16.76], [2.36, 2.36, 16.76], [-7.11, 11.74, 20.09], [4.66, 4.69, 20.09], [4.55, 4.67, 23.47], [-7.17, 11.62, 23.41], [-2.36, 2.36, 6.85], [0.0, 4.73, 6.73], [0.01, 4.73, 10.07], [-2.36, 2.37, 10.11], [-2.36, 2.36, 13.42], [0.0, 4.72, 13.42], [0.0, 4.72, 16.76], [2.36, 7.08, 16.76], [2.28, 7.01, 20.11], [-0.07, 4.64, 20.07], [-0.16, 4.46, 23.36], [2.08, 6.92, 23.49], [-2.39, 7.15, 43.65], [-4.12, 4.55, 43.26], [-5.83, 8.89, 43.34], [-3.53, 10.53, 42.9], [-3.69, 6.47, 42.52], [-7.39, 7.76, 42.41], [-1.73, 9.07, 42.41], [-5.36, 10.36, 42.38], [-5.64, 6.42, 42.45], [-3.49, 8.04, 41.49], [-2.53, 5.35, 41.47], [-0.28, 7.58, 41.42], [-5.09, 9.99, 40.4], [-7.22, 7.56, 40.24], [-1.82, 9.62, 40.2], [-4.32, 6.45, 39.54], [0.09, 7.2, 39.51], [-3.58, 8.54, 39.37], [-2.5, 5.04, 39.25], [-6.12, 6.35, 39.11], [-1.72, 7.1, 39.08], [0.46, 8.71, 38.47], [-5.88, 8.34, 38.35], [-3.38, 10.66, 38.27], [-5.88, 5.95, 37.2], [-3.37, 8.27, 37.12], [-2.68, 5.58, 37.03], [-0.44, 7.2, 36.39], [-3.13, 10.27, 36.35], [-4.41, 4.51, 36.24], [-5.7, 8.12, 36.12], [-2.26, 7.08, 36.0], [-4.94, 10.16, 35.97], [-2.71, 11.77, 35.33], [-2.01, 9.08, 35.23], [-4.23, 6.67, 35.16], [-2.01, 6.69, 34.08], [-4.23, 4.29, 34.01], [-5.9, 8.68, 33.91], [-3.66, 10.29, 33.27], [-3.98, 6.29, 33.24], [-2.9, 12.33, 33.12], [-1.83, 8.86, 33.0], [-5.47, 10.17, 32.88], [-5.8, 6.17, 32.85], [-3.56, 7.79, 32.21], [-2.86, 5.09, 32.11], [-0.36, 7.41, 32.04], [-5.21, 9.72, 30.98], [-2.79, 12.08, 30.88], [-1.98, 9.34, 30.82], [-4.5, 6.25, 30.21], [-0.11, 6.98, 30.15], [-3.73, 8.28, 30.0], [-2.62, 4.84, 29.86], [-1.59, 10.87, 29.82], [-1.92, 6.9, 29.75], [0.34, 8.49, 29.12], [-6.04, 8.15, 29.03], [-3.58, 10.34, 28.96], [-1.28, 10.45, 27.96], [-3.67, 7.94, 27.73], [-2.72, 5.38, 27.7], [-0.62, 6.91, 26.85], [-3.29, 10.01, 27.02], [0.17, 8.99, 27.03], [-5.87, 7.8, 26.82], [-2.57, 6.86, 26.52], [-4.99, 9.72, 26.14], [-2.95, 11.61, 26.27], [-2.04, 8.88, 26.09], [-4.28, 6.11, 25.8], [4.7, 4.79, 43.65], [-6.48, 11.63, 43.26], [1.25, 6.53, 43.34], [-1.17, 3.45, 42.9], [3.4, 4.11, 42.52], [-0.3, 5.4, 42.41], [0.63, 1.98, 42.41], [-3.0, 3.27, 42.38], [1.44, 4.05, 42.45], [3.59, 5.68, 41.49], [-4.89, 12.44, 41.47], [-7.37, 9.94, 41.42], [-2.73, 2.91, 40.4], [-0.13, 5.2, 40.24], [0.54, 2.53, 40.2], [2.76, 4.09, 39.54], [-7.0, 9.56, 39.51], [-1.22, 1.45, 39.37], [-4.86, 12.13, 39.25], [0.96, 3.99, 39.11], [-8.81, 9.46, 39.08], [-6.62, 11.07, 38.47], [1.2, 5.98, 38.35], [-1.02, 3.58, 38.27], [1.21, 3.59, 37.2], [-1.01, 1.19, 37.12], [-5.05, 12.67, 37.03], [-7.53, 9.56, 36.39], [-0.76, 3.19, 36.35], [-6.77, 11.59, 36.24], [1.38, 5.76, 36.12], [-9.35, 9.44, 36.0], [-2.58, 3.07, 35.97], [-0.35, 4.69, 35.33], [0.35, 1.99, 35.23], [2.85, 4.31, 35.16], [-4.37, 13.77, 34.08], [-6.59, 11.37, 34.01], [1.19, 6.32, 33.91], [-1.29, 3.21, 33.27], [3.11, 3.92, 33.24], [-0.54, 5.24, 33.12], [0.53, 1.77, 33.0], [1.61, 7.81, 32.88], [1.29, 3.81, 32.85], [3.52, 5.43, 32.21], [-5.23, 12.18, 32.11], [-7.44, 9.77, 32.04], [1.89, 7.39, 30.97], [-0.34, 4.99, 30.88], [0.39, 2.27, 30.77], [2.62, 3.93, 30.17], [-7.18, 9.35, 30.11], [3.34, 5.99, 30.03], [-5.03, 11.86, 29.9], [0.82, 3.79, 29.73], [-8.98, 9.22, 29.48], [-6.82, 10.86, 29.13], [0.99, 5.8, 29.01], [-1.11, 3.4, 28.88], [1.18, 3.47, 27.8], [3.37, 5.68, 27.85], [-5.18, 12.21, 27.8], [-7.53, 9.34, 26.95], [-0.84, 2.98, 26.94], [-6.85, 11.39, 26.66], [1.17, 5.67, 26.84], [-4.72, 13.92, 27.12], [-2.71, 2.92, 26.66], [-0.33, 4.4, 25.85], [0.31, 1.67, 26.15], [3.69, 3.97, 25.68]], "largest_force_eV_per_A": 0.075}, "run_times": ["structure search with the learned potential PET-MAD and D3 (192 atoms): 489 s on 16 vCPUs (AMD EPYC).", "r²SCAN+rVV10 potentials and edges of a bulk crystal in our DFT code (2 atoms): 7 s on 16 vCPUs (AMD EPYC).", "HSE06 band edges of a bulk crystal in our DFT code (2 atoms): 7 s on 16 vCPUs (AMD EPYC).", "r²SCAN+rVV10 potentials and edges of a bulk crystal in our DFT code (12 atoms): 5 s on 16 vCPUs (AMD EPYC).", "HSE06 band edges of a bulk crystal in our DFT code (12 atoms): 39 s on 16 vCPUs (AMD EPYC).", "r²SCAN+rVV10 relaxation of a slab in our DFT code, 4 runs (144 to 192 atoms): 2,165 to 6,154 s each on 16 vCPUs (AMD EPYC, Intel Xeon).", "r²SCAN+rVV10 single point of a slab in our DFT code, 2 runs (144 to 192 atoms): 380 to 2,858 s each on 16 vCPUs (Intel Xeon).", "r²SCAN+rVV10 relaxation of a slab in our DFT code (48 atoms): 66 s on 16 vCPUs (Intel Xeon).", "r²SCAN+rVV10 single point of a slab in our DFT code (48 atoms): 52 s on 16 vCPUs (Intel Xeon)."]}